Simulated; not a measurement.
{"reaction": "W(CH3)5Cl + HCl → W(CH3)4Cl2 + CH4", "what": "Protolysis in the gas: the Cl of HCl takes the place of CH3 on W, and that leaves with its H.", "about": "One reaction of two uncharged molecules in the gas. The first is a precursor for atomic layer or chemical vapour deposition, a fragment of one or the product of its earlier exchanges, and the other a co-reactant, etchant, by-product or radical that it may meet. Such reactions run where doses overlap, and are only analogues of those on a surface. The reaction was listed by rule, so the same pair may react faster in another way, and its molecules may never have been made. Each is taken as a monomer, though some, such as BH3 and many of Al's, dimerise. Formulas show which atoms are joined, and no multiple bonds.", "method": {"program": "PySCF 2.15.1, in Gaussian basis sets with density fitting. Elements beyond Kr have scalar-relativistic core potentials, and lighter ones no relativity.", "search": "The learned potential OrbMol-v2 searched each molecule's shapes, conformers and spins. It sought the path from random guesses with the bonds half made, and by drawing the free molecules together, and followed each saddle down on both sides. Isomers of one complex are taken to interconvert freely.", "structures": "The lowest few forms of each molecule and the lowest path's saddles were relaxed in ωB97X-D3(BJ), in def2-TZVP with def2-SVP on C and H. So were that path's intermediates, and the reactants' complex and the deepest one where the potential binds them by over 34 kJ/mol, in one whole spin. That functional also gave the harmonic vibrations (by finite differences), the dipoles, the Mayer bond orders and the Hirshfeld charges, whose free atoms are spherical, spin-restricted Hartree–Fock ones.", "energies": "Single points on those structures in def2-TZVPD, with no counterpoise correction. ωB97M-V is the main method, and each molecule has the spin that is lowest in it. Open shells are unrestricted, and so is a singlet saddle, pair's complex or molecule with a partly filled d shell, where ωB97X-D3(BJ) finds that lower. Those states were tested for stability only in that functional, from which the others start. The d⁰ molecules of Cr, Ru and Os were tested too, unless a doubt says otherwise, but are taken as open shells only where all four functionals prefer that by 8 kJ/mol or more, since exact exchange favours it. Other singlet molecules are restricted and untested. r²SCAN has no exact exchange, and usually puts barriers too low. Spin–orbit coupling is left out, but for the levels of free O, OH and halogen atoms, which are from separate first-order PBE0 runs in our DFT code.", "CCSD(T)": "On restricted Hartree–Fock orbitals with a frozen core, in def2-TZVPP, plus MP2's change on going to def2-QZVPP. It isn't extrapolated to a complete basis. Transition metals' outer s and p shells, and the d shells of Ga to Br and In to I, are correlated in these valence bases with no counterpoise correction, which overbinds their saddles and complexes (by up to 26 kJ/mol, or 39%, in a few tests in MP2).", "thermal_terms": "Ideal gases at 1 bar, of rigid rotors with unscaled harmonic vibrations, each in one conformer. The entropy of modes under about 100 cm⁻¹ is damped by Grimme's formula. All the methods share these terms.", "rates": "Transition-state theory from the free reactants over each saddle, with Eckart's tunnelling. That is in series with their meeting, as hard spheres 5 Å across, and with the products' parting, by detailed balance with such a meeting (or for a single product, with its falling apart at kT/h). They're forward rates, in the limit of high pressure, with any complex in a steady state. An error of 10 kJ/mol changes one eightfold at 300 °C. The shared entropies' error can be tenfold too, and isn't in the spread."}, "known_errors": ["Against measurements on small molecules, ωB97M-V missed three of our five marks. Its reaction enthalpies are off by 7 kJ/mol on average (8%) in 27 cases with no transition metal, which passed, and by 20 (24%) in 14 with one, which missed. Its 16 rates of abstraction are off threefold on average, which passed. Its 12 other rates are off twentyfold, and their changes between like cases by 106%, which missed. The worst are its only two of transition metals: Ti(NMe2)4 with NH3 is ten million times too slow, for no known reason, and Fe(CO)4 with H2, which changes spin, 20,000 times too fast. Its 20 activation energies are off by 7 kJ/mol (42%), which missed. In that order CCSD(T), which lacks that Ti case, is off by 6%, 16%, elevenfold, eightfold and 21%. Four more cases have no calculated rate. Nearly all the rates are of silanes and germanes, and none is of Mo, W, Ru, Rh or Ir, nor of an exchange between centres, a silylation, an addition to an oxo or a transfer of O.", "In 47 random cases with a rate, most of them small, a separate search from other random starts gave one over ten times higher in 1 (2%), by 300,000 times, and over ten times lower in 2.", "DFT refines only the potential's lowest saddle for a stage, unless that fails. "], "molecules": {"W(CH3)5Cl": {"spin": "singlet", "reacting_bonds": ["W–C 2.12 Å, order 1.10"], "charges_e": ["W +0.63"], "dipole_D": 1.7, "symmetry_number": 1}, "HCl": {"spin": "singlet", "reacting_bonds": ["H–Cl 1.28 Å, order 0.99"], "dipole_D": 1.26, "symmetry_number": 1}, "W(CH3)4Cl2": {"spin": "singlet", "reacting_bonds": ["W–Cl 2.30 Å, order 1.09"], "charges_e": ["W +0.61"], "dipole_D": 2.35, "symmetry_number": 1}, "CH4": {"spin": "singlet", "reacting_bonds": ["H–C 1.10 Å, order 1.00"], "dipole_D": 0.0, "symmetry_number": 12}}, "reaction_enthalpy_at_298_K_kJ_mol": {"ωB97M-V": -131.8, "PW6B95-D3(BJ)": -141.3, "PBE0-D3(BJ)": -136.1, "r²SCAN-D4": -141.5, "CCSD(T)": -132.0, "range": "9.7 kJ/mol, 7% of their mean size", "signs": "agree"}, "of_which_zero_point_kJ_mol": 10.2, "reaction_entropy_at_298_K_J_mol_K": -7.7, "ωB97M-V_reaction_free_energy_at_1_bar_kJ_mol": {"100 °C": -128.9, "200 °C": -127.8, "300 °C": -126.5, "400 °C": -125.0}, "paths": [{"whole_spin": "singlet", "tries": 128, "path": "The lowest found. A lower one may exist.", "stages": [{"saddle_between": "the reactants' complex and the products' complex, by descents on the potential, whose saddle is like this one", "imaginary_mode_cm-1": "419i", "enthalpy_over_the_free_reactants_at_298_K_kJ_mol": {"ωB97M-V": 39.5, "PBE0-D3(BJ)": 32.2, "r²SCAN-D4": 27.4, "range": "12.1 kJ/mol, 37% of their mean size", "signs": "agree"}, "of_which_zero_point_kJ_mol": 8.7, "entropy_at_298_K_J_mol_K": -170.5, "parting": ["W–C 2.30 Å, order 0.83", "H–Cl 1.40 Å, order 0.67"], "forming": ["W–Cl 2.80 Å, order 0.44", "H–C 1.61 Å, order 0.19"], "charge_on_the_first_reactants_atoms_e": -0.04, "structure_Å": "W 0.00 0.00 0.00; C -0.38 -0.62 2.00; H -0.39 -1.72 2.02; H 0.50 -0.28 2.57; H -1.29 -0.23 2.47; C -0.32 -1.24 -1.72; H -0.42 -2.28 -1.37; H 0.60 -1.18 -2.33; H -1.18 -0.97 -2.33; C -0.74 1.49 -1.60; H 0.07 1.26 -2.31; H -0.69 2.59 -1.50; H -1.70 1.23 -2.05; C 1.48 1.54 -0.05; H 2.01 1.42 0.91; H 2.18 1.25 -0.85; H 1.19 2.58 -0.18; C -2.17 -0.37 0.00; H -2.68 -0.22 -0.95; H -2.22 -1.44 0.26; H -2.70 0.19 0.78; Cl 1.80 -1.45 0.19; Cl -1.09 2.23 1.29; H -1.03 1.95 -0.08"}]}], "rates": {"°C": [100, 200, 300, 400], "log10_rate_constant_cm3_per_molecule_and_s": {"ωB97M-V": [-20.7, -19.4, -18.5, -17.8], "PBE0-D3(BJ)": [-19.7, -18.6, -17.8, -17.2], "r²SCAN-D4": [-19.1, -18.1, -17.4, -16.8], "range": [1.6, 1.3, 1.1, 1.0]}, "ωB97M-V_log10_chance_per_collision": [-11.3, -10.0, -9.1, -8.5], "ωB97M-V_limited_at_300_°C_by": "a saddle", "ωB97M-V_tunnelling_factor_at_the_highest_saddle": [1.1, 1.1, 1.0, 1.0]}, "doubts": ["Some of these results are doubtful; see the notes after them."], "notes_on_the_results": {"doubts": ["The singlet saddle didn't converge in PW6B95-D3(BJ)."]}, "run_times": ["search over shapes, conformers and spins, with the learned potential OrbMol-v2, 4 runs (2 to 22 atoms): 9 to 93 s each on 4 vCPUs (AMD EPYC, Intel Xeon).", "ωB97X-D3(BJ) relaxations and vibrations, and single points in four functionals, in PySCF, 2 runs (19 to 22 atoms): 1,508 to 1,533 s each on 8 vCPUs (AMD EPYC, Intel Xeon).", "ωB97X-D3(BJ) relaxations and vibrations, and single points in four functionals, in PySCF, 2 runs (2 to 5 atoms): 8 to 15 s each on 4 vCPUs (AMD EPYC).", "search for a reaction's path, with the learned potential OrbMol-v2, 2 runs (24 atoms): 621 to 946 s each on 16 vCPUs (AMD EPYC, Intel Xeon).", "ωB97X-D3(BJ) saddle search and vibrations, and single points in four functionals, in PySCF (24 atoms): 5,189 s on 8 vCPUs (AMD EPYC).", "CCSD(T) in a triple-zeta basis, and MP2 in that and a quadruple-zeta one, in PySCF, 2 runs (19 to 22 atoms): 4,880 to 5,726 s each on 32 vCPUs (AMD EPYC, Intel Xeon).", "CCSD(T) in a triple-zeta basis, and MP2 in that and a quadruple-zeta one, in PySCF, 2 runs (2 to 5 atoms): 4 to 7 s each on 4 vCPUs (AMD EPYC)."]}